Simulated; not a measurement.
{"material": "Pm-3m NdZn(100) on I4₁/amd ThCl₄(001)", "family": "metals on semiconductors and insulators", "design": {"substrate": "ThCl4", "film": "NdZn", "fit": 1}, "method": "One abrupt interface between two stoichiometric slabs in vacuum, at 0 K, with the film strained to the substrate. Indices are on the axes of each space group's standard setting. Each crystal was relaxed beforehand in r²SCAN+rVV10 in VASP. The learned potential PET-MAD ranked its faces and endings, and with D3 chose the arrangement, and but for magnetic metals and some other magnets set the film's thinning and inner displacements and each slab's far face, which DFT holds as they are. r²SCAN+rVV10 in our DFT code (PAW, 480 eV, dipole correction) relaxed up to 6 Å on each side of the interface, and the same atoms of each slab alone, for up to three pairs of endings. The values are those of the pair with the highest work of separation less the cost of its two cuts, which is the potential's less what the bare slabs gain in DFT. Band edges are those of the unstrained bulk crystals in HSE06, plus any spin–orbit shift from r²SCAN in VASP, lined up by the atoms' potentials in each slab's middle, and followed to the interface along any field there.", "check_against_measurements": {"summary": "The barriers were compared with published measurements on 249 pairs, whatever face was measured and with a pair's two barriers related by its measured gap, and were 0.45 eV off for electrons and 0.53 for holes (root mean square), with the largest misses on wide gaps. Their differences between two substrates under one metal beat predicting none, though for electrons only narrowly without the gaps of over 5 eV, but those between two metals on one substrate didn't: they were 0.44 eV off against 0.38, though 70% of those measured at 0.2 eV or more had the right sign. The works were compared with those of 62 pairs, mostly from liquid drops on ceramics or glass and then raised by 28% (the median by which the solid metals' calculated surface energies exceed their liquids' measured surface tensions), and were 0.76 J/m² too high on average, most of all on nitrides, SiC and diamond, and their differences were worse than predicting none (1.04 against 0.54 J/m²). The dipole is unchecked. Where two metals' barriers were calculated to differ by 0.65 eV or more, the measured difference was typically a third of that, so a ranking of metals is the calculation's, and may not hold in real contacts. The 25 electron barriers that were calculated at 0.6 eV or less, with 1.5 eV or more for holes, were 0.5 eV too low on average. About a fifth of the library was added after this comparison: most of its magnets, ordered alloys and semimetals, every crystal of over 24 atoms, and those with Pr, Nd or a noble gas. Eleven electron barriers with those metals, seven of them Cr's, were then 0.77 eV off, or 0.43 without Cr on BN, which was 2.2 eV too low. Three more were stopped unfinished.", "properties": {"electron barrier": {"bar": "missed, with an error in a change of substrate of 0.63 eV, against a bar of 0.40 and 1.31 for predicting no change", "least_change_taken_as_resolved": "0.65 eV"}, "hole barrier": {"bar": "missed, with an error in a change of substrate of 0.80 eV, against a bar of 0.40 and 1.71 for predicting no change", "least_change_taken_as_resolved": "0.8 eV"}}, "failed": {"a barrier's change between two metals on one substrate": "an error of 0.44 eV, against a bar of 0.40 and 0.38 for predicting no change", "work of separation": "an error in a change of 1.04 J/m², against a bar of 0.45 and 0.54 for predicting no change"}}, "known_limit": "Against measurements of liquid metals on crystals with a gap, this method's works of separation did worse than predicting no change. They are those of ideal, clean faces, and can be many times the measured ones, above all on diamond, SiC and nitrides.", "warnings": ["The 4f electrons of Nd are held in the core, as for a trivalent atom, by pslibrary's PAW files with an added f projector that was set by agreement with VASP.", "Nothing tests how far the two crystals would react in time, or whether this interface could be grown. Other faces, endings or oxygen contents can give very different values."], "caution": "Some of these results are doubtful; see the notes after them.", "substrate": {"formula": "ThCl4", "space_group": "I4_1/amd", "lattice_lengths_A": [8.504, 8.504, 7.486], "face": "(001)", "cells_in_the_ending": 1, "outer_planes_before_relaxing": "Cl₂, Th at 0.6 Å, Cl₂ at 1.1 Å, Cl₂ at 1.9 Å", "on_the_relaxed_bare_face": "each element's outermost atom lies at a depth of 0.0 Å for Cl and 0.9 Å for Th", "hse06_gap_eV": 5.08, "r2scan_rvv10_gap_without_spin_orbit_coupling_eV": 4.2, "spin_orbit_coupling_included": true, "bare_ionisation_energy_eV": 8.44, "bare_electron_affinity_eV": 3.36}, "film": {"formula": "NdZn", "space_group": "Pm-3m", "lattice_lengths_A": [3.652, 3.652, 3.652], "face": "(100)", "cells_in_the_ending": 1, "outer_planes_before_relaxing": "Nd, Zn at 1.8 Å", "on_the_relaxed_bare_face": "each element's outermost atom lies at a depth of 0.0 Å for Nd and 1.5 Å for Zn", "note": "The lattice lengths are the unstrained crystal's, and the bare levels the strained film's.", "bare_work_function_eV": 2.88}, "fit": "5 cells of NdZn(100) on 1 of ThCl₄(001), with [02-1] along [010], in 72.3 Å² and 90 atoms; the film is strained by +4.1% and +4.1% in the plane and −6.7% along its normal", "values": {"electron_barrier_eV": 0.46, "hole_barrier_eV": 4.62, "work_of_separation_J_per_m2": 0.82, "shortest_distance_across_A": 2.81, "interface_dipole_eV": -0.93}, "standard_errors": {}, "definitions": {"electron_barrier_eV": "The substrate's conduction edge less the Fermi level.", "hole_barrier_eV": "The Fermi level less the substrate's valence edge.", "work_of_separation_J_per_m2": "The energy to part the interface into two relaxed slabs, with the film still strained.", "shortest_distance_across_A": "The shortest distance between an atom of the substrate and one of the film.", "interface_dipole_eV": "How far joining raises the film's levels against the substrate's, from where a common vacuum level puts them."}, "search": ["the learned potential PET-MAD, with D3's dispersion, relaxed 32 placings of 2 pairs of endings, and has a work of separation of 1.11 J/m² for this one", "ThCl₄ ends, before relaxing and in one cell of its face, in Cl₂, Th at 0.6 Å, Cl₂ at 1.1 Å, Cl₂ at 1.9 Å", "NdZn ends, before relaxing and in one cell of its face, in Nd, Zn at 1.8 Å", "the potential has no spin, and was given La in place of Nd"], "other_endings": ["in the same DFT with NdZn ending in Zn, Nd at 1.8 Å, which ranks 0.17 J/m² behind: electron barrier 0.58 eV, hole barrier 4.50 eV, dipole +0.29 eV and work of separation 0.62 J/m², with a bare work function of 4.23 eV for NdZn and Zn–Cl nearest across (its joined cell's furthest atom, of Zn, moved 2.02 Å; less sure, for a rearranged joined cell)"], "bonding": "shortest distance across 2.81 Å (Nd–Cl, the film's atom first); contacts within 1.17 times their covalent radii and 0.7 Å of both atoms' shortest: Nd–Cl 12.4 per nm² at 2.81–3.52 Å", "structure": {"cell_A": [[8.504, 0.0, 0.0], [0.0, 8.504, 0.0], [0.0, 0.0, 46.08]], "symbols": "Cl Cl Th Cl Cl Cl Cl Th Cl Cl Cl Cl Th Cl Cl Cl Cl Th Cl Cl Cl Cl Th Cl Cl Cl Cl Th Cl Cl Cl Cl Th Cl Cl Cl Cl Th Cl Cl Cl Cl Th Cl Cl Cl Cl Th Cl Cl Zn Nd Zn Nd Zn Nd Zn Nd Zn Nd Zn Nd Zn Nd Zn Nd Zn Nd Zn Nd Zn Nd Zn Nd Zn Nd Zn Nd Zn Nd Zn Nd Zn Nd Zn Nd Zn Nd Zn Nd", "substrate_atoms": 50, "positions_from_the_learned_potential_A": [[0.0, 6.86, 7.02], [8.5, 1.63, 7.02], [8.5, 4.25, 7.98], [6.02, 4.25, 7.36], [2.48, 4.26, 7.37], [2.67, 0.0, 8.75], [5.84, 8.49, 8.75], [0.0, 8.5, 9.36], [8.5, 5.9, 10.19], [0.0, 2.59, 10.19], [4.26, 2.68, 10.6], [4.24, 5.82, 10.6], [4.25, 8.5, 11.19], [1.61, 8.5, 11.8], [6.9, 0.0, 11.8], [6.92, 4.25, 12.51], [1.59, 4.25, 12.51], [4.25, 4.25, 13.08], [4.25, 1.59, 13.65], [4.25, 6.92, 13.65], [0.0, 6.92, 14.38], [0.0, 1.59, 14.38], [0.0, 4.25, 14.95], [5.84, 4.25, 15.52], [2.66, 4.25, 15.52], [2.66, 0.0, 16.25], [5.84, 0.0, 16.25], [0.0, 0.0, 16.82], [0.0, 5.84, 17.4], [0.0, 2.66, 17.4], [4.25, 2.66, 18.12], [4.25, 5.84, 18.12], [4.25, 0.0, 18.7], [1.59, 0.0, 19.27], [6.92, 0.0, 19.27], [6.9, 4.25, 19.91], [1.57, 4.19, 19.92], [4.23, 4.26, 20.46], [4.37, 1.64, 21.2], [4.17, 6.89, 21.22], [0.06, 6.83, 21.74], [8.47, 1.52, 21.75], [8.46, 4.16, 22.16], [5.83, 4.4, 23.07], [2.57, 4.21, 23.09], [2.72, 1.02, 24.1], [6.05, 7.99, 24.65], [0.26, 8.36, 24.06], [0.1, 5.58, 24.81], [7.98, 2.5, 24.79], [4.76, 2.17, 39.06], [5.61, 4.72, 37.47], [4.76, 2.17, 35.63], [5.6, 4.72, 33.81], [4.75, 2.17, 32.11], [5.7, 4.52, 30.29], [4.45, 2.44, 28.05], [6.02, 4.79, 26.28], [6.46, 7.27, 39.06], [7.31, 1.32, 37.47], [6.46, 7.27, 35.63], [7.3, 1.32, 33.81], [6.45, 7.27, 32.11], [7.31, 1.24, 30.3], [6.18, 6.94, 28.49], [7.08, 0.96, 27.15], [1.36, 0.47, 39.06], [2.2, 3.02, 37.47], [1.36, 0.47, 35.63], [2.2, 3.02, 33.81], [1.35, 0.47, 32.11], [2.18, 3.2, 30.26], [1.49, 1.01, 28.29], [2.05, 3.25, 26.15], [3.06, 5.57, 39.06], [3.91, 8.12, 37.47], [3.06, 5.57, 35.63], [3.9, 8.13, 33.81], [3.05, 5.57, 32.11], [3.85, 8.14, 30.18], [3.53, 5.35, 28.13], [3.61, 8.12, 26.47], [8.16, 3.87, 39.06], [0.5, 6.42, 37.47], [8.16, 3.87, 35.63], [0.5, 6.42, 33.81], [8.15, 3.87, 32.11], [0.45, 6.48, 30.36], [8.22, 3.77, 28.38], [0.79, 6.71, 27.39]], "relaxed_positions_A": [[0.0, 6.86, 7.02], [8.5, 1.63, 7.02], [8.5, 4.25, 7.98], [6.02, 4.25, 7.36], [2.48, 4.26, 7.37], [2.67, 0.0, 8.75], [5.84, 8.49, 8.75], [0.0, 8.5, 9.36], [8.5, 5.9, 10.19], [0.0, 2.59, 10.19], [4.26, 2.68, 10.6], [4.24, 5.82, 10.6], [4.25, 8.5, 11.19], [1.61, 8.5, 11.8], [6.9, 0.0, 11.8], [6.92, 4.25, 12.51], [1.59, 4.25, 12.51], [4.25, 4.25, 13.08], [4.25, 1.59, 13.65], [4.25, 6.92, 13.65], [0.0, 6.92, 14.38], [0.0, 1.59, 14.38], [0.0, 4.25, 14.95], [5.84, 4.25, 15.52], [2.66, 4.25, 15.52], [2.66, 0.0, 16.25], [5.84, 0.0, 16.25], [0.0, 0.0, 16.82], [0.0, 5.84, 17.4], [0.0, 2.66, 17.4], [4.25, 2.66, 18.12], [4.25, 5.84, 18.12], [4.25, 0.0, 18.7], [1.59, 0.0, 19.27], [6.92, 0.0, 19.27], [6.83, 4.24, 19.95], [1.58, 4.19, 19.92], [4.18, 4.25, 20.58], [4.26, 1.58, 21.15], [4.26, 6.93, 21.21], [0.11, 6.82, 21.66], [8.65, 1.58, 21.68], [8.42, 4.19, 22.29], [5.73, 4.14, 23.1], [2.56, 4.42, 23.07], [2.91, 1.18, 24.21], [6.21, 8.6, 24.37], [0.49, 8.39, 24.01], [-0.29, 5.72, 24.7], [8.41, 2.61, 24.76], [4.87, 2.16, 38.91], [5.72, 4.71, 37.31], [4.87, 2.17, 35.48], [5.72, 4.72, 33.66], [4.87, 2.17, 31.95], [5.72, 4.61, 30.2], [4.76, 2.28, 28.18], [6.03, 4.71, 26.56], [6.57, 7.26, 38.91], [7.42, 1.31, 37.31], [6.57, 7.27, 35.48], [7.42, 1.32, 33.66], [6.57, 7.27, 31.95], [7.43, 1.34, 30.24], [6.44, 7.09, 28.41], [7.26, 1.1, 26.94], [1.47, 0.46, 38.91], [2.32, 3.01, 37.31], [1.47, 0.47, 35.48], [2.32, 3.02, 33.66], [1.47, 0.47, 31.95], [2.35, 3.1, 30.18], [1.57, 0.71, 28.37], [2.28, 3.02, 26.55], [3.17, 5.56, 38.91], [4.02, 8.11, 37.31], [3.17, 5.57, 35.48], [4.02, 8.12, 33.66], [3.17, 5.57, 31.95], [4.01, 8.14, 30.07], [3.54, 5.49, 28.16], [3.96, 8.18, 26.43], [8.28, 3.86, 38.91], [0.62, 6.41, 37.31], [8.27, 3.87, 35.48], [0.62, 6.42, 33.66], [8.27, 3.87, 31.95], [0.54, 6.39, 30.23], [8.34, 3.83, 28.44], [0.86, 6.57, 27.12]], "largest_force_eV_per_A": 0.075}, "notes_on_the_results": {"warnings": ["The joined cell has rearranged, moving an atom of Cl in ThCl₄ by 1.3 Å, and another search could end elsewhere."]}, "run_times": ["structure search with the learned potential PET-MAD and D3 (90 atoms): 178 s on 16 vCPUs (AMD EPYC).", "r²SCAN+rVV10 potentials and edges of a bulk crystal in our DFT code (10 atoms): 5 s on 16 vCPUs (AMD EPYC).", "HSE06 band edges of a bulk crystal in our DFT code (10 atoms): 11 s on 16 vCPUs (AMD EPYC).", "r²SCAN+rVV10 relaxation of a slab in our DFT code, 2 runs (50 to 90 atoms): 28 to 632 s each on 16 vCPUs (AMD EPYC).", "r²SCAN+rVV10 single point of a slab in our DFT code, 3 runs (40 to 90 atoms): 42 to 258 s each on 16 vCPUs (AMD EPYC, Intel Xeon).", "r²SCAN+rVV10 relaxation of a slab in our DFT code, 2 runs (40 atoms): 74 to 259 s each on 16 vCPUs (AMD EPYC).", "r²SCAN+rVV10 relaxation of a slab in our DFT code (90 atoms): 2,521 s on 16 vCPUs (AMD EPYC).", "r²SCAN+rVV10 single point of a slab in our DFT code, 2 runs (40 to 90 atoms): 133 to 1,056 s each on 16 vCPUs (AMD EPYC)."]}